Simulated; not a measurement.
{"formula": "La2As4O9", "space_group": "P-1", "property": "band gap", "method": {"name": "HSE06, without phonons or spin–orbit coupling, but for the values that name the coupling", "program": "dft", "known_error": "In our tests on crystals other than halides to which it gave 4 to 6 eV, HSE06 missed 14 measured band gaps by 0.4 eV on average, nearly always too narrow, and 28 edges of absorption by as much, either way."}, "notes": ["HSE06's band edges were sought on its k-mesh, at points where the ground state's bands lie at or near their edges, and where its own levels pointed to a narrower gap. So a place that symmetry doesn't fix is usually taken from those bands, and is only rough.", "Coordinates of k are in the reciprocal axes of the conventional cell."], "caution": "The crystal's structure or ground state is in some doubt; see the notes after the results.", "structure": {"cell": {"a": 7.022, "b": 7.819, "c": 9.796, "alpha": 96.16, "beta": 104.29, "gamma": 104.54}, "sites": [["La", "2i", 0.2165, 0.0326, 0.4014], ["La", "2i", 0.2465, 0.557, 0.3801], ["As", "2i", 0.1723, 0.2794, 0.0606], ["As", "2i", 0.2548, 0.4228, 0.7125], ["As", "2i", 0.3083, 0.8464, 0.7041], ["As", "2i", 0.3177, 0.7373, 0.0811], ["O", "2i", 0.0104, 0.279, 0.6725], ["O", "2i", 0.1028, 0.8073, -0.0117], ["O", "2i", 0.1273, 0.9484, 0.6279], ["O", "2i", 0.1456, 0.6038, 0.6434], ["O", "2i", 0.1816, 0.5162, 0.1109], ["O", "2i", 0.2227, 0.253, 0.2385], ["O", "2i", 0.3424, 0.369, 0.5624], ["O", "2i", 0.3569, 0.8329, 0.2565], ["O", "2i", 0.4087, 0.8344, 0.5539]], "relaxed_in": "r²SCAN", "starting_structure": "a guess, made by putting other elements into another crystal's structure, and relaxing or resizing it with learned potentials"}, "values": {"band_gap_eV": 4.66, "gap_type": "indirect", "valence_top_at": "near k = (0.26, 0.07, 0.14)", "conduction_bottom_at": "Γ", "least_direct_gap_eV": 4.74, "least_direct_gap_at": "near k = (0.11, −0.05, 0.12)", "band_gap_with_spin_orbit_eV": 4.66}, "ground_state": {"method": "r²SCAN", "program": "dft", "energy_above_hull_meV_per_atom": 4, "band_gap_eV": 3.87, "magnetic_order": "none"}, "notes_on_the_results": {"notes": ["Spin–orbit coupling doesn't change the gap in r²SCAN on this structure, and so is taken not to change HSE06's.", "The remaining notes are on the crystal's structure and ground state.", "Learned potentials relaxed some other structures of this formula and put them higher, and DFT didn't calculate them, so one may still be lower."]}, "run_times": {"this_property": ["HSE06 single point with band energies (30 atoms, 12 k-points, bands at 8 k-points): 47 s on 16 vCPUs (AMD EPYC).", "r²SCAN+SOC single point with band energies (30 atoms, 24 k-points, with a search for the band edges over many further k-points): 45 s on 16 vCPUs (AMD EPYC).", "Together these used 25 vCPU-minutes.", "Of these, the runs added for a study of the band edges with spin–orbit coupling (methods run: r²SCAN+SOC) used 12 vCPU-minutes.", "A calculation may also rest on runs that weren't added for it."]}}